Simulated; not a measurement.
{"film": "amorphous In–W oxide (In:W = 14:1)", "defect": "an oxygen vacancy", "series": "Oxygen vacancies in amorphous In–W oxide (In:W = 14:1), from site to site", "method": "Plane-wave PAW DFT in our DFT code, at the one k-point (¼, ¼, ¼) and at the film's own fixed lattice. r²SCAN found the structures, with the middle of a smooth cutoff at 330 eV in the searches and then at 540 eV. HSE06, DD-PBE0 and HISS are single points at those structures, at 510 eV. DD-PBE0 has 1/ε∞ = 0.24 of exact exchange, by the film's calculated ε∞, and HISS is a double range-separated hybrid. An even number of electrons was relaxed without spin, and then tested for a lower magnetic state in r²SCAN, but in the hybrids' single points only at saddles with a narrow gap, and where W has about a fifth or more of r²SCAN's highest filled level. \"HSE06, relaxed\" is no single point, but has each structure converged again in HSE06. At each charge DFT relaxed starting structures about the site, and for a full shell that stayed there a learned potential proposed more. The lowest form at the site was taken, which needn't be the lowest in the cell. Where hops were searched, it then settled, step by step, into any lower minimum that it reaches with its electrons kept, either over less than 0.2 eV or, if that minimum is no hop away, by a way no higher than its lowest hop. Values are for the settled form unless they say otherwise. No search was made for single electrons on one or two W ions, which r²SCAN may not hold. A vacancy lies at that O site of the perfect film which is left over when all O are matched to those by the least movement, so it can move while trapped electrons stay on some of the same metals. An ionised one often settles at another site, and its main level then includes that move. Annealing, which wasn't done, would let an ionised one find lower sites and the glass close up further about it, and so raise its levels. Where no other start held two electrons, some moved metals or an O by 1 to 3 Å to make room for them, and how fast such a form arises is unknown. A hop moves an O or H by over 1.5 Å to another site, or changes what an H is bonded to. It keeps any trapped electrons at every minimum and saddle on its way, and in r²SCAN has a barrier back of at least 0.15 eV. Its barrier is r²SCAN's highest saddle over the start, with no zero-point energy or correction for images. Where it has several, those within 0.1 eV of that one were tested too, and some lower ones, as where its prefactor is large. Its rate adds the waiting time over any of them that lengthens the wait by a quarter or more in some method. An untested one may still be the slowest. A rate is along that one way, and counts no time in any minimum but the start. A hop's end may fall further. A single hop may be undone, so these aren't the activation energies of diffusion. Climbing-image nudged elastic bands (NEBs) ran towards the likeliest neighbouring minima. A saddle was sought at each hump, and any that converged was relaxed down both sides, until saddles, or NEBs with no hump, joined the two ends, or a few rounds had run. The lowest hops found are given, with each sort of end in turn. Rates are from harmonic transition-state theory with quantum modes and no thermal expansion, times Skodje and Truhlar's tunnelling factor for a parabolic barrier. A prefactor is one saddle's rate divided by exp(−barrier/kT), so it includes the zero-point energy, which the barrier leaves out. Every method's rate has r²SCAN's prefactor, in which any other mode within 15 cm⁻¹ of zero counts as 15. The modes are the whole cell's, at the lower cutoff. Structures and charges are r²SCAN's. A metal counts as bonded to O and to H within 2.65 and 2.45 Å for In and 2.55 and 2.25 Å for W. A bond to O is broken or made if it passes that by 0.15 Å on both sides. Coordinates are in Å from the O, the vacant site, the H or the middle of two H.", "film's_making": "The film is modelled by 6 cubic and periodic cells of 156 atoms, with no surface and no hydrogen of their own. They're fully oxidised (In at +3, W at +6), so no cation dopes them, and they have no carriers. A learned potential cooled each from a melt, at 30 K/ps from 1,900 to 700 K, at no pressure. Its cations began mixed at random, and cells so small can't show whether they would separate. 1 more of this film's cells was dropped for beginning to crystallise. r²SCAN relaxed the cells to zero pressure, though a cube keeps a shear stress, mostly of 1 to 2 GPa, and aged them: it put a vacancy (neutral, and +2) or a proton at each O, or a hydride beside each metal atom, relaxed, undid that and relaxed again, and kept forms that were over 0.04 eV lower with no O–O or metal–metal bond. A wider search can still find lower ones. A sputtered or ALD film isn't made so, and its structure may differ.", "known_errors": "A random sample of defects was repeated, across some tens of amorphous oxides of In or Sn with various other cations. At the same structures, 55 r²SCAN barriers differed in VASP by 0.04 eV (root mean square; 5% of their mean). Against the RPA at the same structures, 227 barriers differed by 14% of their mean in r²SCAN, 8% in HSE06, 7% in DD-PBE0 and 18% in HISS (root mean squares). On average r²SCAN's were 7% lower, and HISS's 7% higher. The following tests are of the same methods in amorphous In–Ga–Zn oxides, and not in this film. At 34 sites r²SCAN's search was repeated with twice the effort and another seed. Of their 50 lowest barriers, 37 stayed within 0.05 eV. The rest moved by a median of 24%, and three several-fold, mostly as the defect began in another form. At the full cutoff and with opposite finite differences, 12 hops' r²SCAN prefactors moved by 0.08 of a decade (root mean square; 20%), but the harmonic approximation itself wasn't tested. Converged again in cells eight times as large, in r²SCAN at the lower cutoff, 61 barriers moved by 0.10 eV (root mean square; 12% of their mean), and most where the defect rearranges the film widely. Nine more had saddles whose filled level lay over r²SCAN's conduction edge or within 0.3 eV of it, and at least four of those ionised. Even with their electrons kept at the defect, the nine fell by 25% on average (17% in HSE06 at those structures), and two by over 75%. ", "lab_check": "Nothing that this method gives for defects in this film has been checked against measurements. Against six measured amorphous oxides with Sn or Mg, HSE06's gaps were on average 31% too narrow, and HISS's and DD-PBE0's 12 and 15% off (root mean squares). What follows is of the same method in oxides of In, Ga and Zn alone. We found no measured barrier or rate that is known to be this defect's, so these values are unchecked. Models of films' anneals and transistors' drift that were built on like calculations have missed their tests against measurements.", "cell": {"atoms": "In56 W4 O96", "side_Å": 12.72, "film's_density_g/cm³": 7.04}, "site": "cell 1, site 95 (In4), an O that was chosen at random, apart from its cell's others", "charges": [{"charge": "+2", "start": {"vacant_O_site_in_the_perfect_film": {"its_metals_(and_how_many_O_each_has)": "In at 2.19 Å (6 O), In at 2.20 Å (5 O), In at 2.25 Å (5 O), In at 2.27 Å (6 O)", "Bader_charge_e": -1.3, "electron's_potential_energy_over_the_mean_at_O_eV": -0.1}}, "search": "13 relaxations at neighbouring places, 52 NEBs and 60 saddles", "hops": [{"hop": "the vacancy moves", "saddles_on_the_way": 2, "at_the_highest": "a rearrangement on the way", "film's_change": {"furthest_move": "O by 1.60 Å", "move_over_0.5_Å": "3 O and 2 In", "bonds_broken": "5 In–O", "bonds_made": "3 In–O"}, "saddle": {"its_unstable_mode_moves_most": "O", "moving_O's_metals": "In at 2.02 Å (5 O), In at 2.12 Å (5 O)", "atoms_within_3.5_Å_of_the_moving_O_xyz": "O 0.00 0.00 0.00; In -1.59 -1.11 -0.53; In 1.83 -0.12 1.07; O 1.68 1.82 1.35; In 0.80 0.28 -2.70; In -1.46 1.84 1.72; O 0.11 2.12 -2.01; O 0.50 -0.78 2.91; O -0.93 -0.94 -2.76; In 0.95 3.00 -0.20; O -1.41 2.90 -0.01; O 2.30 -2.13 1.13; O -0.99 -3.13 -0.81; In 0.99 -3.27 -0.01; O -3.14 -0.02 -1.46", "imaginary_wavenumber_cm⁻¹": 139}, "end": {"metals_about_the_emptied_site": "In3"}, "end_over_the_start_eV": {"r²SCAN": -0.16, "HSE06": -0.11, "DD-PBE0": -0.11, "HISS": -0.06, "HSE06, relaxed": -0.12}, "barrier_eV": {"r²SCAN": 0.31, "HSE06": 0.33, "DD-PBE0": 0.32, "HISS": 0.37, "HSE06, relaxed": 0.33}, "barrier's_range_across_methods": {"eV": 0.06, "percent_of_their_mean": 19}, "zero-point_change_eV": -0.01, "rates": {"100 °C": {"prefactor_THz": 7.6, "log10_of_the_rate_per_second": {"r²SCAN": 8.8, "HSE06": 8.5, "DD-PBE0": 8.5, "HISS": 7.9, "HSE06, relaxed": 8.5}, "range_in_decades": 0.8}, "250 °C": {"prefactor_THz": 7.7, "log10_of_the_rate_per_second": {"r²SCAN": 9.9, "HSE06": 9.8, "DD-PBE0": 9.8, "HISS": 9.4, "HSE06, relaxed": 9.7}, "range_in_decades": 0.6}, "400 °C": {"prefactor_THz": 7.8, "log10_of_the_rate_per_second": {"r²SCAN": 10.6, "HSE06": 10.5, "DD-PBE0": 10.5, "HISS": 10.1, "HSE06, relaxed": 10.4}, "range_in_decades": 0.5}}}, {"hop": "the vacancy moves", "saddles_on_the_way": 3, "film's_change": {"furthest_move": "O by 1.96 Å", "move_over_0.5_Å": "8 O and 1 In", "bonds_broken": "7 In–O", "bonds_made": "5 In–O"}, "saddle": {"its_unstable_mode_moves_most": "O", "moving_O's_metals": "In at 2.08 Å (5 O), In at 2.11 Å (6 O), In at 2.12 Å (6 O)", "atoms_within_3.5_Å_of_the_moving_O_xyz": "O 0.00 0.00 0.00; In 1.63 1.14 0.61; In -1.71 -0.17 -1.21; In -0.37 -1.32 1.61; O 0.23 -0.90 -2.54; O 1.53 -0.35 2.21; In 1.57 -1.79 -1.32; O 0.17 -2.76 0.15; O 1.17 2.26 -1.23; O -2.35 -1.59 0.37; O -1.19 0.22 2.90; In 0.48 1.16 -2.98; O 1.01 2.28 2.16; O -1.73 1.67 -2.40; O 3.12 -1.43 0.27; O -3.40 0.78 -0.12", "imaginary_wavenumber_cm⁻¹": 55}, "end": {"metals_about_the_emptied_site": "In4"}, "end_over_the_start_eV": {"r²SCAN": 0.09, "HSE06": 0.12, "DD-PBE0": 0.11, "HISS": 0.17, "HSE06, relaxed": 0.07}, "barrier_eV": {"r²SCAN": 0.34, "HSE06": 0.38, "DD-PBE0": 0.37, "HISS": 0.43, "HSE06, relaxed": 0.38}, "barrier's_range_across_methods": {"eV": 0.09, "percent_of_their_mean": 24}, "zero-point_change_eV": -0.03, "other_saddles_that_slow_it": [{"over_r²SCAN's_highest_eV": {"r²SCAN": -0.01, "HSE06": 0.03, "DD-PBE0": 0.03, "HISS": 0.07}, "imaginary_wavenumber_cm⁻¹": 113, "zero-point_change_eV": -0.04, "prefactor_THz": {"100 °C": 29.0, "250 °C": 27.0, "400 °C": 26.0}}], "rates": {"100 °C": {"prefactor_THz": 5.7, "log10_of_the_rate_per_second": {"r²SCAN": 8.2, "HSE06": 7.4, "DD-PBE0": 7.5, "HISS": 6.6, "HSE06, relaxed": 7.4}, "range_in_decades": 1.6}, "250 °C": {"prefactor_THz": 5.3, "log10_of_the_rate_per_second": {"r²SCAN": 9.4, "HSE06": 8.9, "DD-PBE0": 9.0, "HISS": 8.3, "HSE06, relaxed": 8.9}, "range_in_decades": 1.1}, "400 °C": {"prefactor_THz": 5.2, "log10_of_the_rate_per_second": {"r²SCAN": 10.1, "HSE06": 9.7, "DD-PBE0": 9.8, "HISS": 9.3, "HSE06, relaxed": 9.7}, "range_in_decades": 0.8}}, "notes": ["Its rates count the other saddle given too, while the barrier and the prefactor beside them are those of r²SCAN's highest alone. A height over it is from single points at both saddles, as the search left them, with spin tested only at a narrow gap. Relaxed HSE06 takes HSE06's."]}, {"hop": "the vacancy moves", "saddles_on_the_way": 4, "film's_change": {"furthest_move": "O by 2.49 Å", "move_over_0.5_Å": "7 O and 5 In", "bonds_broken": "8 In–O", "bonds_made": "11 In–O"}, "saddle": {"its_unstable_mode_moves_most": "O", "moving_O's_metals": "In at 2.01 Å (4 O), In at 2.05 Å (5 O), In at 2.21 Å (6 O)", "atoms_within_3.5_Å_of_the_moving_O_xyz": "O 0.00 0.00 0.00; In -1.57 1.09 0.62; In 1.50 -1.05 0.92; In 0.30 -0.57 -2.11; O 2.03 -1.23 -1.16; O -0.42 1.53 -2.35; O -2.23 -0.21 2.10; O -1.71 -1.04 -2.39; O 0.23 -1.32 3.01; O -1.24 3.05 0.88; In 1.31 2.59 -1.80; In -1.63 -2.41 1.92; O 2.79 0.05 2.10", "imaginary_wavenumber_cm⁻¹": 86}, "end": {"metals_about_the_emptied_site": "In4"}, "end_over_the_start_eV": {"r²SCAN": 0.14, "HSE06": 0.21, "DD-PBE0": 0.2, "HISS": 0.32}, "barrier_eV": {"r²SCAN": 0.59, "HSE06": 0.59, "DD-PBE0": 0.59, "HISS": 0.57, "HSE06, relaxed": 0.6}, "barrier's_range_across_methods": {"eV": 0.03, "percent_of_their_mean": 6}, "zero-point_change_eV": -0.02, "rates": {"100 °C": {"prefactor_THz": 8.8, "log10_of_the_rate_per_second": {"r²SCAN": 4.9, "HSE06": 5.0, "DD-PBE0": 5.0, "HISS": 5.2, "HSE06, relaxed": 4.8}, "range_in_decades": 0.5}, "250 °C": {"prefactor_THz": 9.2, "log10_of_the_rate_per_second": {"r²SCAN": 7.3, "HSE06": 7.3, "DD-PBE0": 7.3, "HISS": 7.5, "HSE06, relaxed": 7.1}, "range_in_decades": 0.3}, "400 °C": {"prefactor_THz": 9.4, "log10_of_the_rate_per_second": {"r²SCAN": 8.5, "HSE06": 8.6, "DD-PBE0": 8.6, "HISS": 8.7, "HSE06, relaxed": 8.4}, "range_in_decades": 0.3}}, "notes": ["At the end, relaxing in HSE06 led to another structure, with a move of 1.8 Å, so that has no value."]}], "notes": ["The search ended while the defect was still finding lower forms, so few of this one's hops were tried."]}, {"charge": "0", "start": {"vacant_O_site_in_the_perfect_film": {"its_metals_(and_how_many_O_each_has)": "In at 2.19 Å (6 O), In at 2.20 Å (5 O), In at 2.25 Å (5 O), In at 2.27 Å (6 O)", "Bader_charge_e": -1.3, "electron's_potential_energy_over_the_mean_at_O_eV": -0.1}, "trapped_electrons": {"of_the_highest_filled_level": "In with 3 O has 28% (and gains 0.87 e), In with 4 O has 5% (and gains 0.15 e)", "closest_of_those_metals": "In–In at 3.11 Å, against 3.43 in the perfect film"}}, "search": "14 relaxations at neighbouring places, 14 NEBs and 16 saddles", "ionising": "It can give electrons to the conduction band. In r²SCAN the lowest such way found has its top 0.29 eV over the start. That is only an upper bound, and has no rate, since the band lies well over its true edge at this k-point.", "hops": "None with a converged saddle and its electrons trapped all the way was found within about 3.5 eV, which doesn't show that there is none.", "notes": ["The search went on past any minimum in which its electrons stayed on the same two metals, or in the same lone pair of a Sn, Sb or Ge, and counted that as its own site."]}], "note_on_the_runs": "A run of rough relaxations has up to four, with the time of all and the steps of the longest.", "run_times": ["rough r²SCAN relaxations of a search, in our DFT code, 8 runs (155 atoms): 100 to 1,050 s each on 4 vCPUs (AMD EPYC, Intel Xeon).", "rough r²SCAN bands, with their saddles and descents, in our DFT code, 66 runs (155 atoms): 133 to 3,148 s each on 4 vCPUs (AMD EPYC, Intel Xeon).", "r²SCAN saddle search and single point, in our DFT code, 6 runs (155 atoms): 302 to 585 s each on 8 vCPUs (AMD EPYC, Intel Xeon).", "single points in HSE06, DD-PBE0, HISS, with the search for lower states, in our DFT code, 6 runs (155 atoms): 43 to 55 s each on one H100.", "HSE06 saddle search and single point, in our DFT code, 3 runs (155 atoms): 36 s each on one H100.", "r²SCAN relaxation and single point, in our DFT code, 3 runs (155 atoms): 297 to 348 s each on 8 vCPUs (AMD EPYC, Intel Xeon).", "HSE06 relaxation and single point, in our DFT code, 3 runs (155 atoms): 24 to 27 s each on one H100.", "the whole cell's rough r²SCAN force constants, by finite differences, in our DFT code, 5 runs (155 atoms): 149 to 201 s each on one H100.", "single points in r²SCAN, HSE06, DD-PBE0, HISS, with the search for lower states, in our DFT code, 2 runs (155 atoms): 47 to 49 s each on one H100."]}